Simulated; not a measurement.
{"reaction": "NiCl2 + H2O → NiH(OH)Cl2", "what": "Oxidative addition in the gas: the metal inserts into the O–H bond of H2O.", "about": "One reaction of two uncharged molecules in the gas. The first is a precursor for atomic layer or chemical vapour deposition, a fragment of one or the product of its earlier exchanges, and the other a co-reactant, etchant, by-product or radical that it may meet. Such reactions run where doses overlap, and are only analogues of those on a surface. The reaction was listed by rule, so the same pair may react faster in another way, and its molecules may never have been made. Each is taken as a monomer, though some, such as BH3 and many of Al's, dimerise. Formulas show which atoms are joined, and no multiple bonds.", "method": {"program": "PySCF 2.15.1, in Gaussian basis sets with density fitting. Elements beyond Kr have scalar-relativistic core potentials, and lighter ones no relativity.", "search": "The learned potential OrbMol-v2 searched each molecule's shapes, conformers and spins. It sought the path from random guesses with the bonds half made, and by drawing the free molecules together, and followed each saddle down on both sides. Isomers of one complex are taken to interconvert freely.", "structures": "The lowest few forms of each molecule and the lowest path's saddles were relaxed in ωB97X-D3(BJ), in def2-TZVP with def2-SVP on C and H. So were that path's intermediates, and the reactants' complex and the deepest one where the potential binds them by over 34 kJ/mol, in one whole spin. That functional also gave the harmonic vibrations (by finite differences), the dipoles, the Mayer bond orders and the Hirshfeld charges, whose free atoms are spherical, spin-restricted Hartree–Fock ones.", "energies": "Single points on those structures in def2-TZVPD, with no counterpoise correction. ωB97M-V is the main method, and each molecule has the spin that is lowest in it. Open shells are unrestricted, and so is a singlet saddle, pair's complex or molecule with a partly filled d shell, where ωB97X-D3(BJ) finds that lower. Those states were tested for stability only in that functional, from which the others start. The d⁰ molecules of Cr, Ru and Os were tested too, unless a doubt says otherwise, but are taken as open shells only where all four functionals prefer that by 8 kJ/mol or more, since exact exchange favours it. Other singlet molecules are restricted and untested. r²SCAN has no exact exchange, and usually puts barriers too low. Spin–orbit coupling is left out, but for the levels of free O, OH and halogen atoms, which are from separate first-order PBE0 runs in our DFT code.", "thermal_terms": "Ideal gases at 1 bar, of rigid rotors with unscaled harmonic vibrations, each in one conformer. The entropy of modes under about 100 cm⁻¹ is damped by Grimme's formula. All the methods share these terms.", "rates": "Transition-state theory from the free reactants over each saddle, with Eckart's tunnelling. That is in series with their meeting, as hard spheres 5 Å across, and with the products' parting, by detailed balance with such a meeting (or for a single product, with its falling apart at kT/h). They're forward rates, in the limit of high pressure, with any complex in a steady state. An error of 10 kJ/mol changes one eightfold at 300 °C. The shared entropies' error can be tenfold too, and isn't in the spread."}, "known_errors": ["Against measurements on small molecules, ωB97M-V missed three of our five marks. Its reaction enthalpies are off by 7 kJ/mol on average (8%) in 27 cases with no transition metal, which passed, and by 20 (24%) in 14 with one, which missed. Its 16 rates of abstraction are off threefold on average, which passed. Its 12 other rates are off twentyfold, and their changes between like cases by 106%, which missed. The worst are its only two of transition metals: Ti(NMe2)4 with NH3 is ten million times too slow, for no known reason, and Fe(CO)4 with H2, which changes spin, 20,000 times too fast. Its 20 activation energies are off by 7 kJ/mol (42%), which missed. In that order CCSD(T), which lacks that Ti case, is off by 6%, 16%, elevenfold, eightfold and 21%. Four more cases have no calculated rate. Nearly all the rates are of silanes and germanes, and none is of Mo, W, Ru, Rh or Ir, nor of an exchange between centres, a silylation, an addition to an oxo or a transfer of O.", "In 47 random cases with a rate, most of them small, a separate search from other random starts gave one over ten times higher in 1 (2%), by 300,000 times, and over ten times lower in 2.", "DFT refines only the potential's lowest saddle for a stage, unless that fails. "], "molecules": {"NiCl2": {"spin": "triplet", "charges_e": ["Ni +0.41"], "dipole_D": 0.01, "symmetry_number": 2}, "H2O": {"spin": "singlet", "reacting_bonds": ["O–H 0.96 Å, order 1.00"], "dipole_D": 2.05, "symmetry_number": 2}, "NiH(OH)Cl2": {"spin": "singlet", "other_spins_over_it_kJ_mol": {"triplet": {"ωB97M-V": 1.8, "PW6B95-D3(BJ)": -0.4, "PBE0-D3(BJ)": -0.7, "r²SCAN-D4": 6.1}}, "reacting_bonds": ["Ni–O 1.72 Å, order 1.05", "Ni–H 1.40 Å, order 0.84"], "charges_e": ["Ni +0.27"], "dipole_D": 2.04, "symmetry_number": 1}}, "the_parted_bond_in_the_product": "O–H 2.14 Å, order 0.14", "reaction_enthalpy_at_298_K_kJ_mol": {"ωB97M-V": 285.7, "PW6B95-D3(BJ)": 271.3, "PBE0-D3(BJ)": 269.1, "r²SCAN-D4": 207.7, "range": "78.0 kJ/mol, 30% of their mean size", "signs": "agree"}, "of_which_zero_point_kJ_mol": -3.2, "reaction_entropy_at_298_K_J_mol_K": -126.5, "ωB97M-V_reaction_free_energy_at_1_bar_kJ_mol": {"100 °C": 332.7, "200 °C": 344.9, "300 °C": 356.8, "400 °C": 368.5}, "paths": [{"whole_spin": "singlet", "tries": 240, "path": "None was found, which doesn't show that the reaction is slow."}, {"whole_spin": "triplet", "tries": 192, "path": "The lowest found. A lower one may exist.", "stages": [{"saddle_between": "the reactants' complex and the product, by descents in DFT", "imaginary_mode_cm-1": "721i", "enthalpy_over_the_free_reactants_at_298_K_kJ_mol": {"ωB97M-V": 311.0, "PW6B95-D3(BJ)": 296.1, "PBE0-D3(BJ)": 295.4, "r²SCAN-D4": 255.5, "range": "55.5 kJ/mol, 19% of their mean size", "signs": "agree"}, "of_which_zero_point_kJ_mol": -8.4, "entropy_at_298_K_J_mol_K": -107.1, "parting": ["O–H 1.63 Å, order 0.30"], "forming": ["Ni–O 1.77 Å, order 0.82", "Ni–H 1.43 Å, order 0.70"], "charge_on_the_first_reactants_atoms_e": 0.03, "spin_on_them": 2.1, "structure_Å": "Ni 0.00 0.00 0.00; Cl -1.23 1.87 -0.24; Cl -0.83 0.70 2.02; O 1.04 -1.33 -0.52; H -0.58 -1.21 -0.51; H 0.88 -2.28 -0.40"}], "lowest_complexes_found": [{"what": "the reactants' complex", "enthalpy_over_the_free_reactants_at_298_K_kJ_mol": {"ωB97M-V": -82.5, "PW6B95-D3(BJ)": -75.6, "PBE0-D3(BJ)": -79.0, "r²SCAN-D4": -78.4, "range": "6.9 kJ/mol, 9% of their mean size", "signs": "agree"}, "entropy_at_298_K_J_mol_K": -112.9, "parting": ["O–H 0.97 Å, order 0.96"], "forming": ["Ni–O 2.04 Å, order 0.36", "Ni–H 2.55 Å, order 0.00"], "charge_on_the_first_reactants_atoms_e": -0.23, "spin_on_them": 1.94}]}], "rates": {"whole_spin": "triplet", "caution": "The singlet path has no rate, and may lie lower, so the real rate may be far higher than the one given.", "°C": [100, 200, 300, 400], "log10_rate_constant_cm3_per_molecule_and_s": {"ωB97M-V": [-55.4, -46.0, -39.9, -35.5], "PW6B95-D3(BJ)": [-53.3, -44.4, -38.5, -34.4], "PBE0-D3(BJ)": [-53.2, -44.3, -38.4, -34.3], "r²SCAN-D4": [-47.6, -39.9, -34.8, -31.2], "range": [7.8, 6.1, 5.1, 4.3]}, "ωB97M-V_log10_chance_per_collision": [-46.1, -36.8, -30.7, -26.4], "ωB97M-V_limited_at_300_°C_by": "a saddle", "ωB97M-V_tunnelling_factor_at_the_highest_saddle": [1.4, 1.2, 1.1, 1.1]}, "doubts": ["A single product has to lose its energy in collisions, so at a reactor's low pressure the rate can be far lower, or the product may fall apart in another way.", "The singlet path has no rate, and may lie lower, so the real rate may be far higher than the one given.", "Some of these results are doubtful; see the notes after them."], "notes_on_the_results": {"doubts": ["NiH(OH)Cl2 mixes spins (⟨S²⟩ is 0.88 in ωB97M-V, for 0), so one determinant describes it poorly, and nothing was projected out.", "In ωB97X-D3(BJ) NiH(OH)Cl2 has a triplet form at least 368 kJ/mol lower, in which a new H–O bond has formed and a ligand has left the Ni, so it may not last.", "The rate is the triplet path's, which the products in their lowest spins can reach only by a change of spin. That crossing wasn't calculated, and can make it far slower, unless they can first form in that spin at little cost."]}, "run_times": ["search over shapes, conformers and spins, with the learned potential OrbMol-v2, 3 runs (3 to 6 atoms): 12 to 51 s each on 4 vCPUs (AMD EPYC, Intel Xeon).", "ωB97X-D3(BJ) relaxations and vibrations, and single points in four functionals, in PySCF, 2 runs (3 to 6 atoms): 596 to 2,259 s each on 16 vCPUs (AMD EPYC).", "ωB97X-D3(BJ) relaxations and vibrations, and single points in four functionals, in PySCF (3 atoms): 18 s on 4 vCPUs (AMD EPYC).", "search for a reaction's path, with the learned potential OrbMol-v2, 4 runs (6 atoms): 89 to 263 s each on 16 vCPUs (AMD EPYC).", "ωB97X-D3(BJ) saddle search and vibrations, and single points in four functionals, in PySCF (6 atoms): 1,091 s on 8 vCPUs (Intel Xeon).", "ωB97X-D3(BJ) relaxation of a complex, its vibrations, and single points in four functionals, in PySCF (6 atoms): 388 s on 8 vCPUs (Intel Xeon)."]}